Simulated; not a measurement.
{"formula": "Na4VSe4", "space_group": "P4_2/nmc", "property": "magnetocrystalline anisotropy and orbital moments", "method": {"name": "r²SCAN with spin–orbit coupling, in the projected form, by second variation, summed by tetrahedra", "program": "dft", "known_error": "On 20 ferromagnetic metals in our tests, given their measured structures and orders, it had the measured easy direction for 16 and the anisotropy constant within a factor of two for 10, but another order can reverse its sign. r²SCAN has no unique form for spins that can tilt. On 60 random magnets with small cells, in the DFT code but with smearing, older PAW data and coarser k-meshes, the spin–orbit part in its multicollinear form, which we trust less, differed from the projected form's by a median of 21%, and had the other sign for 6. In the projected form, second variation came within 10% of self-consistent runs for 56 of the 58 of those that had both."}, "notes": ["These values belong to the calculated collinear order, which may well not be the real one, and another order would have others.", "The anisotropy is for 0 K, and includes the dipolar energy. We haven't tested the orbital moments against measurements.", "The remaining notes are on the crystal's structure and ground state.", "r²SCAN+rVV10 can give a metal moments that are too large, or that the real one lacks, and can choose the wrong order."], "caution": "The crystal's structure or ground state is in some doubt; see the notes after the results.", "values": {"anisotropy_constant_MJ_per_m3": 0.035, "anisotropy_energy_meV_per_magnetic_atom": 0.049, "easy_axis": "c", "direction_is_clear_of_the_k_point_error": true, "spin_magnetisation_T": 0.05, "orbital_moments_μB": {"spins along c": {"V": -0.015, "Se": 0.003}, "spins along a": {"V": -0.017, "Se": 0.002}}}, "structure": {"origin_choice": 2, "cell": {"a": 8.305, "c": 6.493}, "sites": [["Na", "8g", 0.25, 0.0215, 0.595], ["V", "2a", 0.75, 0.25, 0.75], ["Se", "8g", 0.25, 0.5196, 0.0446]], "relaxed_in": "r²SCAN+rVV10", "starting_structure": "a guess, made by putting other elements into another crystal's structure, and relaxing or resizing it with learned potentials"}, "ground_state": {"method": "r²SCAN+rVV10", "program": "dft", "energy_above_hull_meV_per_atom": 7, "magnetic_order": "ferromagnetic", "kind_of_order_is_decided_in_this_method": false}, "notes_on_the_results": {"notes": ["Spin–orbit coupling is added to the collinear state by second variation. In r²SCAN the spin moments within atomic spheres are V 0.98 μB.", "The easy axis is c. Spins at right angles to it, along a, cost 0.049 meV per magnetic atom more, so K = 0.0348 MJ/m³, to within about 0.0005 from the k-points and how they are summed.", "In meV per magnetic atom, the energy along a less that along c is made of +0.047 from spin–orbit coupling in second variation with smearing, +0.001 from removing the smearing and +0.001 from the dipolar fields between the atoms (without a sample's shape). Half the change in each element's spin–orbit energy is Na +0.000, V +0.011, Se +0.035. That splits what two elements cause together equally between them, and would add up to the first part if second order were exact.", "Orbital moments are means over a site's atoms, projected on orthogonalised (Löwdin) atomic orbitals, in second variation, and positive where parallel to the atom's spin.", "The anisotropy field 2|K|/M would be 1.68 T and the hardness 4.02, but no field, magnetic hardness or energy product is given as a value where μ₀M is under 0.2 T.", "The dipolar part is summed over the spin density of the run without spin–orbit coupling. It leaves out each atom's field on itself, taking an atom to be all the points that lie nearest to it. With touching spheres as the atoms, it would be +0.002 meV per magnetic atom, in place of +0.001.", "In its projected form, r²SCAN sees the spin density only along the direction that is being tested, so a tilt of the spins away from that direction has no exchange field.", "The finest k-mesh has 864 points. The directions' energies are summed on it by tetrahedra, which have no smearing but converge more slowly with the k-mesh. The density, the spin and orbital moments and the elements' shares have a Gaussian smearing of 0.1 eV. The PAW data and the cutoff, of 495 eV, are the defaults of the DFT code.", "The remaining notes are on the crystal's structure and ground state.", "The magnetic order is undecided, since the lowest states are too close to rank with confidence.", "The V ions lie on a symmetry axis and, by a rough count from the net moment, may have their d level partly filled, and no run started from a Jahn–Teller distortion that alternates from ion to ion. So r²SCAN+rVV10 could have missed a gap that needs such a distortion, or an order of the orbitals or charges.", "The ground state's bands, in r²SCAN+rVV10, touch or overlap only slightly, and that functional can close a real gap."]}, "run_times": {"this_property": ["r²SCAN single point (18 atoms, 108 k-points, spin-polarised): 43 s on 8 vCPUs (Intel Xeon).", "NumPy and SciPy, dipolar sum over the spin density: 11 s on 8 vCPUs (Intel Xeon).", "r²SCAN single point with force-theorem magnetic anisotropy, continued from the converged state (18 atoms, 108 k-points, 864-point k-mesh for the non-self-consistent bands, spin-polarised): 3.8 min on 8 vCPUs (Intel Xeon).", "Together these used 37 vCPU-minutes."]}}